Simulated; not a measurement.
{"material": "Pm-3m LaAlO₃(110) on P-4m2 CdZnTe₂(100) [zincblende (110)]", "family": "junctions of semiconductors and insulators", "design": {"substrate": "CdZnTe2", "film": "LaAlO3 Pm-3m", "fit": 1}, "method": "One abrupt interface between two stoichiometric slabs in vacuum, at 0 K, with the film strained to the substrate. Indices are on the axes of each space group's standard setting. Each crystal was relaxed beforehand in r²SCAN+rVV10 in VASP. The learned potential PET-MAD ranked its faces and endings, and with D3 chose the arrangement, and but for magnetic metals and some other magnets set the film's thinning and inner displacements and each slab's far face, which DFT holds as they are. r²SCAN+rVV10 in our DFT code (PAW, 480 eV, dipole correction) relaxed up to 6 Å on each side of the interface, and the same atoms of each slab alone, for up to three pairs of endings. The values are those of the pair with the highest work of separation less the cost of its two cuts, which is the potential's less what the bare slabs gain in DFT. Band edges are those of the unstrained bulk crystals in HSE06, plus any spin–orbit shift from r²SCAN in VASP, lined up by the atoms' potentials in each slab's middle, and followed to the interface along any field there.", "check_against_measurements": {"summary": "The valence offsets were compared with published measurements on 103 pairs, whatever face was measured, and the conduction offsets on 40, many of them derived from measured gaps. They were 0.91 and 0.93 eV off (root mean square). Half of the valence offsets were within 0.38 eV, but 19 missed by over 1 eV, and the worst by 3.9 eV. Sorted afterwards, those with a face that is said to be made neutral by a partly filled plane, or with a warning of a field, did no better than predicting no change, and those with a gap of over 6 eV were about 1.2 eV off. The work and the dipole are unchecked. About a fifth of the library was added after this comparison: most of its magnets, ordered alloys and semimetals, every crystal of over 24 atoms, and those with Pr, Nd or a noble gas.", "properties": {"valence offset": {"bar": "missed, with a mean error in a change of 0.92 eV, against a bar of 0.35 and 1.76 for predicting no change", "least_change_taken_as_resolved": "0.95 eV"}, "conduction offset": {"bar": "missed, with a mean error in a change of 0.70 eV, against a bar of 0.35 and 1.42 for predicting no change", "least_change_taken_as_resolved": "0.95 eV"}}}, "warnings": ["Under this face, CdZnTe₂'s ordered cell has planes with unlike shares of Cd and Zn, where a random alloy's are alike. So its bare levels and the values belong to this ordering and ending, and needn't be the alloy's.", "CdZnTe₂ is a small ordered cell, which stands for a crystal whose mixed atoms are usually disordered. Its gap and band edges may differ from a random one's by a few tenths of an eV.", "Nothing tests how far the two crystals would react in time, or whether this interface could be grown. Other faces, endings or oxygen contents can give very different values."], "caution": "Some of these results are doubtful; see the notes after them.", "substrate": {"formula": "CdZnTe2", "space_group": "P-4m2", "lattice_lengths_A": [4.431, 4.431, 6.381], "face": "(100)", "cells_in_the_ending": 1, "outer_planes_before_relaxing": "CdTe, ZnTe at 2.2 Å", "on_the_relaxed_bare_face": "each element's outermost atom lies at a depth of 0.0 Å for Te, 0.7 Å for Cd and 2.3 Å for Zn", "hse06_gap_eV": 1.53, "r2scan_rvv10_gap_without_spin_orbit_coupling_eV": 1.36, "spin_orbit_coupling_included": true, "bare_ionisation_energy_eV": 5.32, "bare_electron_affinity_eV": 3.79}, "film": {"formula": "LaAlO3", "space_group": "Pm-3m", "lattice_lengths_A": [3.775, 3.775, 3.775], "face": "(110)", "cells_in_the_ending": 1, "outer_planes_before_relaxing": "O, LaAlO at 1.3 Å, O₂ at 2.7 Å (the cut goes through a plane of O₂, and leaves it partly filled, with O)", "on_the_relaxed_bare_face": "each element's outermost atom lies at a depth of 0.0 Å for O, 1.0 Å for La and 1.1 Å for Al", "note": "The lattice lengths are the unstrained crystal's, and the bare levels the strained film's.", "hse06_gap_eV": 4.87, "r2scan_rvv10_gap_without_spin_orbit_coupling_eV": 4.0, "spin_orbit_coupling_included": true, "bare_ionisation_energy_eV": 7.65, "bare_electron_affinity_eV": 2.78}, "fit": "3 cells of LaAlO₃(110) on 2 of CdZnTe₂(100), with [1-11] along [001], in 56.5 Å² and 145 atoms; the film is strained by −2.4% and −4.2% in the plane and +1.9% along its normal", "values": {"valence_offset_eV": -3.0, "conduction_offset_eV": 0.34, "work_of_separation_J_per_m2": 0.41, "shortest_distance_across_A": 2.24, "interface_dipole_eV": -0.66, "alignment": "straddling (type I), with the lower conduction edge in CdZnTe₂ and the higher valence edge in CdZnTe₂"}, "standard_errors": {"work_of_separation_J_per_m2": 0.01, "valence_offset_eV": 0.14, "conduction_offset_eV": 0.14, "interface_dipole_eV": 0.09, "shortest_distance_across_A": 0.14}, "definitions": {"valence_offset_eV": "The film's valence edge less the substrate's.", "conduction_offset_eV": "The film's conduction edge less the substrate's.", "work_of_separation_J_per_m2": "The energy to part the interface into two relaxed slabs, with the film still strained.", "shortest_distance_across_A": "The shortest distance between an atom of the substrate and one of the film.", "interface_dipole_eV": "How far joining raises the film's levels against the substrate's, from where a common vacuum level puts them.", "standard_errors": "Rough allowances for tied endings, a field in a slab, charge in r²SCAN's bands or a semimetal's gap on the k-mesh. They aren't statistical, and leave out the method's own error."}, "search": ["the learned potential PET-MAD, with D3's dispersion, relaxed 32 placings of 2 pairs of endings, and has a work of separation of 0.46 J/m² for this one", "CdZnTe₂ ends, before relaxing and in one cell of its face, in CdTe, ZnTe at 2.2 Å", "LaAlO₃ ends, before relaxing and in one cell of its face, in O, LaAlO at 1.3 Å, O₂ at 2.7 Å (the cut goes through a plane of O₂, and leaves it partly filled, with O)", "CdZnTe₂'s indices are on its ordered cell's axes, and its (100) is the (110) face of its parent zincblende"], "other_endings": ["in the same DFT with CdZnTe₂ ending in ZnTe, CdTe at 2.2 Å, which ranks 0.01 J/m² behind: valence offset −2.72 eV, conduction offset +0.62 eV, dipole −0.49 eV and work of separation 0.40 J/m², with a bare ionisation energy of 5.42 eV for CdZnTe₂ and O–Zn nearest across (its joined cell's furthest atom, of Te, moved 0.66 Å)", "another pair of endings ties with the first, in this ranking or in the potential's alone, so its values could have come first"], "bonding": "shortest distance across 2.24 Å (O–Cd, the film's atom first); contacts within 1.17 times their covalent radii and 0.7 Å of both atoms' shortest: O–Cd 3.5 per nm² at 2.24–2.34 Å, La–Te 3.5 per nm² at 3.45–3.55 Å", "structure": {"cell_A": [[0.0, 6.381, 0.0], [-8.861, 0.0, 0.0], [0.0, 0.0, 53.76]], "symbols": "Zn Te Cd Te Zn Te Cd Te Zn Te Cd Te Zn Te Cd Te Zn Te Cd Te Zn Te Cd Te Zn Te Cd Te Zn Te Cd Te Zn Te Cd Te Zn Te Cd Te O La Al O O O La Al O O O La Al O O O La Al O O O La Al O O O La Al O O O La Al O O O La Al O O O La Al O O O La Al O O O La Al O O O La Al O O O La Al O O O La Al O O O La Al O O O La Al O O O La Al O O O La Al O O O La Al O O O La Al O O O La Al O O", "substrate_atoms": 40, "positions_from_the_learned_potential_A": [[-2.22, 2.78, 7.35], [-4.43, 1.64, 6.56], [-4.43, 0.09, 8.9], [-2.22, 4.72, 9.07], [-2.22, 3.19, 11.23], [-4.43, 1.73, 11.23], [-4.43, 0.0, 13.44], [-2.22, 4.65, 13.44], [-2.22, 3.19, 15.66], [-4.43, 1.73, 15.66], [-4.43, 0.0, 17.87], [-2.22, 4.65, 17.87], [-2.22, 3.19, 20.09], [-4.43, 1.73, 20.09], [-4.5, 6.32, 22.28], [-2.17, 4.76, 22.23], [-2.24, 3.2, 24.31], [-4.43, 1.78, 24.4], [-3.94, 0.26, 26.64], [-2.45, 4.24, 26.71], [-6.65, 2.78, 7.35], [-0.0, 1.64, 6.56], [-8.86, 0.09, 8.9], [-6.65, 4.72, 9.07], [-6.65, 3.19, 11.23], [0.0, 1.73, 11.23], [0.0, 0.0, 13.44], [-6.65, 4.65, 13.44], [-6.65, 3.19, 15.66], [0.0, 1.73, 15.66], [0.0, 0.0, 17.87], [-6.65, 4.65, 17.87], [-6.65, 3.19, 20.09], [0.0, 1.73, 20.09], [-8.8, 0.11, 22.39], [-6.71, 4.6, 22.29], [-6.63, 3.25, 24.62], [-0.04, 1.77, 24.68], [-0.24, 5.89, 26.45], [-6.45, 5.24, 26.29], [-0.32, 5.65, 47.2], [-7.16, 5.35, 46.18], [-1.16, 4.45, 46.11], [-8.74, 3.11, 46.36], [-1.98, 3.26, 44.86], [-0.55, 5.33, 44.66], [-8.64, 3.26, 43.38], [-8.62, 0.08, 43.42], [-7.15, 5.4, 43.41], [-0.49, 5.42, 42.02], [-1.97, 3.28, 42.07], [-1.25, 1.14, 40.7], [-1.25, 4.33, 40.7], [-8.63, 3.27, 40.7], [-1.98, 3.27, 39.34], [-0.51, 5.39, 39.34], [-8.63, 3.27, 37.98], [-2.72, 2.2, 37.98], [-1.25, 1.14, 37.98], [-0.51, 5.39, 36.62], [-1.98, 3.27, 36.62], [-1.25, 1.14, 35.26], [-1.25, 4.33, 35.26], [-8.63, 3.27, 35.26], [-1.97, 3.27, 33.87], [-0.5, 5.41, 33.92], [-8.63, 3.28, 32.6], [-2.73, 2.21, 32.53], [-1.25, 1.13, 32.51], [-0.51, 5.32, 31.28], [-1.97, 3.24, 31.09], [-1.28, 1.14, 29.85], [-1.16, 4.45, 29.84], [-8.72, 3.14, 29.59], [-0.33, 5.75, 28.75], [-3.27, 1.4, 47.2], [-1.26, 1.1, 46.18], [-4.12, 0.19, 46.11], [-2.83, 5.24, 46.36], [-4.94, 5.38, 44.86], [-3.5, 1.08, 44.66], [-2.73, 5.38, 43.38], [-2.72, 2.21, 43.42], [-1.24, 1.15, 43.41], [-3.44, 1.16, 42.02], [-4.93, 5.41, 42.07], [-4.2, 3.27, 40.7], [-4.2, 0.08, 40.7], [-2.72, 5.39, 40.7], [-4.94, 5.39, 39.34], [-3.46, 1.14, 39.34], [-2.72, 5.39, 37.98], [-5.68, 4.33, 37.98], [-4.2, 3.27, 37.98], [-3.46, 1.14, 36.62], [-4.94, 5.39, 36.62], [-4.2, 3.27, 35.26], [-4.2, 0.08, 35.26], [-2.72, 5.39, 35.26], [-4.91, 5.41, 33.87], [-3.45, 1.15, 33.91], [-2.73, 5.37, 32.56], [-5.67, 4.33, 32.53], [-4.19, 3.28, 32.55], [-3.51, 1.13, 31.24], [-4.96, 5.33, 31.07], [-4.17, 3.2, 29.63], [-4.15, 0.14, 29.9], [-2.78, 5.3, 29.8], [-3.39, 1.18, 28.6], [-6.22, 3.53, 47.2], [-4.21, 3.22, 46.18], [-7.07, 2.32, 46.11], [-5.79, 0.99, 46.36], [-7.89, 1.13, 44.86], [-6.46, 3.21, 44.66], [-5.69, 1.13, 43.38], [-5.67, 4.34, 43.42], [-4.19, 3.28, 43.41], [-6.4, 3.29, 42.02], [-7.88, 1.16, 42.07], [-7.15, 5.39, 40.7], [-7.15, 2.2, 40.7], [-5.68, 1.14, 40.7], [-7.89, 1.14, 39.34], [-6.41, 3.27, 39.34], [-5.68, 1.14, 37.98], [-8.63, 0.08, 37.98], [-7.15, 5.39, 37.98], [-6.41, 3.27, 36.62], [-7.89, 1.14, 36.62], [-7.15, 5.39, 35.26], [-7.15, 2.2, 35.26], [-5.68, 1.14, 35.26], [-7.89, 1.17, 33.87], [-6.39, 3.29, 33.95], [-5.69, 1.13, 32.59], [-8.62, 0.07, 32.52], [-7.13, 5.42, 32.56], [-6.49, 3.18, 31.35], [-7.94, 1.11, 31.07], [-7.12, 5.32, 29.66], [-7.08, 2.28, 29.92], [-5.79, 0.97, 29.69], [-6.19, 3.38, 28.82]], "relaxed_positions_A": [[-2.22, 2.78, 7.35], [-4.43, 1.64, 6.56], [-4.43, 0.09, 8.9], [-2.22, 4.72, 9.07], [-2.22, 3.19, 11.23], [-4.43, 1.73, 11.23], [-4.43, 0.0, 13.44], [-2.22, 4.65, 13.44], [-2.22, 3.19, 15.66], [-4.43, 1.73, 15.66], [-4.43, 0.0, 17.87], [-2.22, 4.65, 17.87], [-2.22, 3.19, 20.09], [-4.43, 1.73, 20.09], [-4.5, 6.3, 22.26], [-2.15, 4.78, 22.22], [-2.21, 3.2, 24.28], [-4.39, 1.77, 24.38], [-3.91, 0.27, 26.63], [-2.43, 4.25, 26.7], [-6.65, 2.78, 7.35], [-0.0, 1.64, 6.56], [-8.86, 0.09, 8.9], [-6.65, 4.72, 9.07], [-6.65, 3.19, 11.23], [0.0, 1.73, 11.23], [0.0, 0.0, 13.44], [-6.65, 4.65, 13.44], [-6.65, 3.19, 15.66], [0.0, 1.73, 15.66], [0.0, 0.0, 17.87], [-6.65, 4.65, 17.87], [-6.65, 3.19, 20.09], [0.0, 1.73, 20.09], [-8.77, 0.13, 22.4], [-6.7, 4.6, 22.3], [-6.59, 3.26, 24.64], [-0.02, 1.78, 24.69], [-0.22, 5.89, 26.44], [-6.42, 5.26, 26.31], [-0.32, 5.65, 47.23], [-7.17, 5.34, 46.21], [-1.17, 4.44, 46.14], [-8.75, 3.1, 46.39], [-1.99, 3.25, 44.89], [-0.56, 5.32, 44.69], [-8.65, 3.25, 43.41], [-8.63, 0.07, 43.46], [-7.15, 5.39, 43.44], [-0.5, 5.41, 42.05], [-1.98, 3.27, 42.1], [-1.25, 1.13, 40.73], [-1.25, 4.32, 40.73], [-8.64, 3.26, 40.73], [-1.99, 3.26, 39.37], [-0.52, 5.38, 39.37], [-8.64, 3.26, 38.01], [-2.73, 2.19, 38.01], [-1.25, 1.13, 38.01], [-0.52, 5.38, 36.65], [-1.99, 3.26, 36.65], [-1.25, 1.13, 35.29], [-1.25, 4.32, 35.29], [-8.64, 3.26, 35.29], [-1.97, 3.27, 33.9], [-0.5, 5.41, 33.95], [-8.64, 3.27, 32.6], [-2.74, 2.2, 32.55], [-1.26, 1.13, 32.53], [-0.52, 5.31, 31.3], [-1.98, 3.24, 31.1], [-1.28, 1.15, 29.85], [-1.16, 4.45, 29.86], [-8.72, 3.15, 29.62], [-0.34, 5.75, 28.77], [-3.28, 1.39, 47.23], [-1.27, 1.09, 46.21], [-4.13, 0.18, 46.14], [-2.84, 5.23, 46.39], [-4.95, 5.37, 44.89], [-3.51, 1.07, 44.69], [-2.74, 5.38, 43.41], [-2.73, 2.2, 43.46], [-1.25, 1.14, 43.44], [-3.45, 1.15, 42.05], [-4.93, 5.4, 42.1], [-4.21, 3.26, 40.73], [-4.21, 0.07, 40.73], [-2.73, 5.38, 40.73], [-4.95, 5.38, 39.37], [-3.47, 1.13, 39.37], [-2.73, 5.38, 38.01], [-5.69, 4.32, 38.01], [-4.21, 3.26, 38.01], [-3.47, 1.13, 36.65], [-4.95, 5.38, 36.65], [-4.21, 3.26, 35.29], [-4.21, 0.07, 35.29], [-2.73, 5.38, 35.29], [-4.92, 5.41, 33.89], [-3.45, 1.15, 33.94], [-2.74, 5.35, 32.56], [-5.68, 4.32, 32.55], [-4.2, 3.27, 32.58], [-3.52, 1.13, 31.26], [-4.96, 5.33, 31.09], [-4.17, 3.2, 29.61], [-4.15, 0.14, 29.92], [-2.79, 5.29, 29.82], [-3.39, 1.18, 28.61], [-6.23, 3.52, 47.23], [-4.22, 3.22, 46.21], [-7.08, 2.31, 46.14], [-5.79, 0.98, 46.39], [-7.9, 1.12, 44.89], [-6.47, 3.2, 44.69], [-5.7, 1.12, 43.41], [-5.68, 4.33, 43.46], [-4.2, 3.27, 43.44], [-6.41, 3.28, 42.05], [-7.89, 1.15, 42.1], [-7.16, 5.38, 40.73], [-7.16, 2.19, 40.73], [-5.69, 1.13, 40.73], [-7.9, 1.13, 39.37], [-6.42, 3.26, 39.37], [-5.69, 1.13, 38.01], [-8.64, 0.07, 38.01], [-7.16, 5.38, 38.01], [-6.42, 3.26, 36.65], [-7.9, 1.13, 36.65], [-7.16, 5.38, 35.29], [-7.16, 2.19, 35.29], [-5.69, 1.13, 35.29], [-7.9, 1.17, 33.89], [-6.4, 3.29, 33.98], [-5.69, 1.12, 32.59], [-8.63, 0.07, 32.54], [-7.14, 5.42, 32.58], [-6.5, 3.18, 31.37], [-7.95, 1.11, 31.08], [-7.13, 5.32, 29.69], [-7.08, 2.28, 29.93], [-5.79, 0.97, 29.72], [-6.2, 3.39, 28.84]], "largest_force_eV_per_A": 0.012}, "notes_on_the_results": {"warnings": ["In the slab of LaAlO₃, the elements' potentials have shifted from the bulk's by amounts that differ by 0.39 eV, and their mean places its edges.", "LaAlO₃'s bare levels, and so the dipole, are those of its partly filled plane, and may be far from a real surface's. So may the line-up, where the crystals hardly bond."]}, "run_times": ["structure search with the learned potential PET-MAD and D3 (145 atoms): 365 s on 16 vCPUs (AMD EPYC).", "r²SCAN+rVV10 potentials and edges of a bulk crystal in our DFT code, 2 runs (4 to 5 atoms): 4 to 5 s each on 16 vCPUs (AMD EPYC).", "HSE06 band edges of a bulk crystal in our DFT code, 2 runs (4 to 5 atoms): 5 to 8 s each on 16 vCPUs (AMD EPYC).", "r²SCAN+rVV10 relaxation of a slab in our DFT code, 5 runs (40 to 145 atoms): 36 to 741 s each on 16 vCPUs (AMD EPYC).", "r²SCAN+rVV10 single point of a slab in our DFT code, 5 runs (40 to 145 atoms): 41 to 258 s each on 16 vCPUs (AMD EPYC)."]}